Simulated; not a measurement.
{"property": "nucleation of a metal on a surface: a small cluster", "metal": "Rh", "atoms": 2, "substrate": "chlorinated monoclinic HfO₂(-111), with 2.3 terminal Cl and 6.9 bridging Cl per nm²", "series": ["Rh clusters on chlorinated monoclinic HfO₂(-111), with 2.3 terminal Cl and 6.9 bridging Cl per nm², by the number of atoms", "Clusters of 2 atoms on chlorinated monoclinic HfO₂(-111), with 2.3 terminal Cl and 6.9 bridging Cl per nm², by the metal", "Clusters of 2 Rh atoms, by the substrate"], "slab": "The slab was cut from the bulk crystal, with 3 trilayers, of which the lowest is held. Some of the top layer's O were each exchanged for two Cl, at places that were sought with the learned potential PET-MAD and ranked in r²SCAN+rVV10. Its back has the same ending, which is held too. Its cell has 120 atoms. Its Cl are crowded, as close as about 3 Å, so a metal that takes one off also releases strain.", "method": "Plane-wave PAW DFT, with a dipole correction, a 2×2 k-mesh and 0.03 eV of Gaussian smearing, from which the energies are extrapolated to none. r²SCAN+rVV10 (cutoff 570 eV) chose the structures. PBEsol (510 eV) and rev-vdW-DF2 (510 eV) relaxed those again wherever they give a value, with no wider search. All are on r²SCAN+rVV10's lattice. HSE06+D3(BJ) (510 eV) gives single points on r²SCAN+rVV10's structures. In the DFT code each final energy had a search for lower electronic states with collinear spins, which doesn't try every magnetic order. There is no spin–orbit, zero-point or thermal term, and no vibrations were calculated. The free atom is in each method's lowest state, which needn't be the real atom's.", "search": "The learned potentials PET-MAD-S v1.6.0 and PET-OMat-S v1.0.0 (with D3) and a third one relaxed 430 random, grown and altered starts, and any that split or came within 4.3 Å of its periodic image was dropped. r²SCAN+rVV10 at 450 eV on a 1×1 k-mesh shifted off Γ began to relax 8 of their low structures, and went on with 3, of which 1 had the full settings. A potential also chose some of the relaxations' steps, but every structure here ends on DFT's own forces (at most 0.06 eV/Å, or 0.08 in the other relaxed methods).", "definitions": "On the learned potentials most of this metal's clusters break bonds of this surface, so flat and heaped ones aren't compared. The energies are of the lowest structure that was met by relaxing clusters onto the surface, and include any reaction, so the binding against free atoms is only a lower bound. A positive binding is a gain.", "known_errors": "This method missed our own marks against measurements. In r²SCAN+rVV10, dimers' binding on metals had a median error of 47% (0.09 eV; always guessing the measured median gives 34%), too strong in 6 of 14, with the right sign in 10 of 11 changes over 0.1 eV. Lone atoms' binding, nearly all on metals, had a median error of 26% (0.53 eV; always guessing the measured median gives 15%), too strong in 21 of 26, with the right sign in 48 of 62 changes over 0.1 eV. Whether the flat cluster of six is the lower gave the observed wetting in 50 of 59 pairs, and wrongly said 'wets' in 9 and 'does not wet' in 0, while guessing that metals alone are wetted gets 50. No nitride, silica or passivated face was among these. A search of twice the effort from another seed, on 5 random pairs of this sort, ended over 0.1 eV lower for 3 of 10 structures and as much higher for 1 (by at most 0.6 eV, or 4% of that one's binding against free atoms).", "doubts": ["Some of these results are doubtful; see the notes after them."], "energies_eV": {"energy per atom over the bulk metal": {"r²SCAN+rVV10": 2.03, "PBEsol": 1.92, "rev-vdW-DF2": 2.01}, "binding per atom, against free atoms": {"r²SCAN+rVV10": 3.75, "PBEsol": 4.76, "rev-vdW-DF2": 4.1, "HSE06+D3(BJ)": 3.37}}, "structures_in_r²SCAN+rVV10": {"surface_cell_ang": [[11.87, 0.0], [-4.94, 11.03]], "lowest": {"shape": "a line", "distances_between_neighbours_ang": [2.6], "each_atom's_nearest_in_the_slab_ang": ["O 2.11, Cl 2.26", "O 2.12, Cl 2.29, Cl 2.39"], "heights_over_the_clean_slab's_highest_atom_but_H_ang": [-0.43, -0.8], "slab_bonds_parted": {"Cl–Hf": 3}, "largest_move_of_a_slab_atom_but_H_ang": 1.72, "bader_charge_e": 0.09, "atoms'_Hirshfeld_moments_muB": [0.0, 0.0], "moment_of_the_cell_muB": 0.0, "highest_filled_and_lowest_empty_level_on_the_mesh_from_the_vacuum_eV": [-6.25, -4.64], "binding_within_the_cluster_lifted_off_and_frozen_eV": 2.02, "binding_of_that_frozen_cluster_to_the_slab_eV": 5.49, "distance_to_its_periodic_image_ang": 9.7, "atoms_from_its_middle_ang": ["Rh 0.89 -0.93 0.19", "Rh -0.89 0.93 -0.19"], "nearest_slab_atoms_ang": ["O 1.55 -1.60 -1.70", "O -1.72 0.58 -2.11", "Cl 0.22 0.53 1.77", "Cl -2.26 2.75 0.52", "Cl 1.80 -3.13 0.82", "Hf -0.23 2.18 -2.28", "Hf 2.40 0.26 -1.48", "Hf -0.46 -1.14 -2.08", "Cl -2.24 -1.78 -0.41", "O 1.67 2.10 -1.59", "O 0.72 0.36 -2.94", "Hf -3.71 0.17 -1.63", "Cl 4.22 -0.97 -0.09"]}}, "states_in_HSE06+D3(BJ)": {"lowest": {"moment_of_the_cell_muB": 0.0, "highest_filled_and_lowest_empty_level_on_the_mesh_from_the_vacuum_eV": [-6.92, -4.09]}, "clean slab": {"band_edges_from_the_vacuum_on_a_2x2_mesh_through_Gamma_eV": [-8.44, -4.04]}}, "lone_adatom": {"in_r²SCAN+rVV10": {"each_atom's_nearest_in_the_slab_ang": ["Cl 2.30, Cl 2.42, Hf 2.47, Cl 2.62"], "heights_over_the_clean_slab's_highest_atom_but_H_ang": [-0.48], "slab_bonds_parted": {"Cl–Hf": 1}, "largest_move_of_a_slab_atom_but_H_ang": 1.3, "bader_charge_e": 0.15, "atoms'_Hirshfeld_moments_muB": [0.8], "moment_of_the_cell_muB": 1.0, "highest_filled_and_lowest_empty_level_on_the_mesh_from_the_vacuum_eV": [-5.96, -4.23]}}, "free_atom's_unpaired_electrons": {"r²SCAN+rVV10": 3.0, "PBEsol": 3.0, "rev-vdW-DF2": 3.0, "HSE06+D3(BJ)": 3.0}, "bulk_metal_cohesive_energy_eV": {"r²SCAN+rVV10": 5.79, "PBEsol": 6.67, "rev-vdW-DF2": 6.11}, "clean_slab_in_r²SCAN+rVV10": {"band_edges_from_the_vacuum_on_a_2x2_mesh_through_Gamma_eV": [-7.85, -4.4]}, "notes_on_the_results": {"doubts": ["Under the lone adatom, a slab atom over 4.5 Å away moved by 0.4 Å, so its energy may include a change of the surface itself.", "An atom of the lowest cluster lies 0.8 Å below the slab's highest atom but H, and so in the surface or a hollow of it.", "Where a surface reacts, a wider search often finds a lower lone adatom, and this one has had none. So no binding of a lone adatom, or against one, is given.", "On the learned potentials, bonds of the slab parted under 91% of the clusters of four that were let down on it. Such structures are many, so a lower one may well have been missed, for the lone adatom too."]}, "run_times": ["relaxations with a learned potential, and not DFT, 3 runs (121 to 122 atoms): 8 to 18 s each on one shared H100.", "search for a cluster's structures on the learned potential PET-MAD-S v1.6.0, 2 runs (121 to 122 atoms): 481 to 1,177 s each on 8 vCPUs (Intel Xeon).", "search for a cluster's structures on the learned potential PET-OMat-S v1.0.0, 2 runs (121 to 122 atoms): 343 to 588 s each on 8 vCPUs (Intel Xeon).", "r²SCAN+rVV10 points of a first look at a cluster, in the DFT code, 12 runs (121 to 122 atoms): 366 to 749 s each on 8 vCPUs (AMD EPYC 9755, Intel Xeon).", "r²SCAN+rVV10 points of a first look at a cluster (first steps chosen on PET-MAD-S v1.6.0, corrected to them), in the DFT code, 2 runs (121 to 122 atoms): 985 to 1,457 s each on 8 vCPUs (Intel Xeon).", "r²SCAN+rVV10 points of a first look at a cluster (first steps chosen on PET-OMat-S v1.0.0, corrected to them), in the DFT code, 2 runs (121 to 122 atoms): 673 to 708 s each on 8 vCPUs (AMD EPYC 9755, Intel Xeon).", "r²SCAN+rVV10 points that relax a cluster, in the DFT code, 2 runs (121 to 122 atoms): 177 to 212 s each on 8 vCPUs (AMD EPYC, AMD EPYC 9755).", "r²SCAN+rVV10 points that relax a cluster (first steps chosen on PET-OMat-S v1.0.0, corrected to them), in the DFT code (122 atoms): 91 s on 8 vCPUs (AMD EPYC 9755).", "r²SCAN+rVV10 points that relax a cluster (first steps chosen on PET-MAD-S v1.6.0, corrected to them), in the DFT code, 2 runs (121 to 122 atoms): 472 to 4,313 s each on 8 vCPUs (AMD EPYC, Intel Xeon).", "r²SCAN+rVV10 points that relax a cluster, with the search for lower states, in the DFT code (122 atoms): 1,194 s on 16 vCPUs (AMD EPYC).", "PBEsol points that relax a cluster, with the search for lower states, in the DFT code (122 atoms): 570 s on 16 vCPUs (Intel Xeon).", "rev-vdW-DF2 points that relax a cluster, with the search for lower states, in the DFT code (122 atoms): 941 s on 16 vCPUs (Intel Xeon).", "HSE06+D3(BJ) single point, with no result as it ran out of memory, 2 runs: 3,391 to 4,847 s each on 32 vCPUs (AMD EPYC 9755).", "HSE06+D3(BJ) single point of a cluster on its slab, with the search for lower states, in the DFT code, 2 runs (121 to 122 atoms): 89 to 152 s each on one H100.", "r²SCAN+rVV10 single points of a cluster lifted off its slab, with the search for lower states, in the DFT code (2 atoms): 324 s on 8 vCPUs (Intel Xeon).", "r²SCAN+rVV10 relaxation of a clean slab (120 atoms): 645 s on 16 vCPUs (AMD EPYC 9R45).", "test of whether clusters break a slab's bonds, on the learned potential PET-MAD-S v1.6.0 (124 atoms): 479 s on 4 vCPUs (AMD EPYC).", "test of whether clusters break a slab's bonds, on the learned potential PET-OMat-S v1.0.0 (124 atoms): 390 s on 4 vCPUs (AMD EPYC).", "drawing of a cluster's random starts, 5 runs (121 to 123 atoms): 2 to 3 s each on 4 vCPUs (AMD EPYC).", "r²SCAN+rVV10 points that relax a cluster, with the search for lower states (first steps chosen on PET-MAD-S v1.6.0, corrected to them), in the DFT code (121 atoms): 2,705 s on 16 vCPUs (AMD EPYC 9755).", "PBEsol relaxation of a clean slab, 2 runs (120 atoms): 86 to 422 s each on 16 vCPUs (AMD EPYC, Intel Xeon).", "PBEsol points that relax a cluster, with the search for lower states (first steps chosen on PET-MAD-S v1.6.0, corrected to them), in the DFT code (121 atoms): 1,104 s on 16 vCPUs (AMD EPYC 9755).", "rev-vdW-DF2 relaxation of a clean slab, 2 runs (120 atoms): 250 to 708 s each on 16 vCPUs (AMD EPYC 9755).", "rev-vdW-DF2 points that relax a cluster, with the search for lower states (first steps chosen on PET-MAD-S v1.6.0, corrected to them), in the DFT code (121 atoms): 671 s on 16 vCPUs (Intel Xeon).", "r²SCAN+rVV10 single point of a clean slab, with the search for lower states, in the DFT code (120 atoms): 1,278 s on 16 vCPUs (Intel Xeon).", "r²SCAN+rVV10 states of a free atom in the DFT code (1 atoms): 56 s on 8 vCPUs (AMD EPYC).", "r²SCAN+rVV10 relaxation of a bulk metal in the DFT code (1 atoms): 12 s on 8 vCPUs (AMD EPYC).", "r²SCAN+rVV10 single point of a clean slab, for its band edges, in the DFT code (120 atoms): 28 s on 32 vCPUs (Intel Xeon).", "PBEsol single point of a clean slab, with the search for lower states, in the DFT code (120 atoms): 184 s on 16 vCPUs (AMD EPYC).", "PBEsol states of a free atom in the DFT code (1 atoms): 18 s on 8 vCPUs (AMD EPYC).", "PBEsol relaxation of a bulk metal in the DFT code (1 atoms): 8 s on 8 vCPUs (AMD EPYC).", "rev-vdW-DF2 single point of a clean slab, with the search for lower states, in the DFT code (120 atoms): 477 s on 16 vCPUs (Intel Xeon).", "rev-vdW-DF2 states of a free atom in the DFT code (1 atoms): 38 s on 8 vCPUs (AMD EPYC).", "rev-vdW-DF2 relaxation of a bulk metal in the DFT code (1 atoms): 8 s on 8 vCPUs (AMD EPYC).", "single point of the clean slab, with no result as it ran out of memory: 3,961 s on 32 vCPUs (AMD EPYC 9755).", "HSE06+D3(BJ) single point of a clean slab, with the search for lower states, in the DFT code (120 atoms): 4,946 s on 60 vCPUs (Intel Xeon).", "HSE06+D3(BJ) states of a free atom in the DFT code (1 atoms): 57 s on 8 vCPUs (AMD EPYC).", "HSE06+D3(BJ) single point of a clean slab, for its band edges, in the DFT code (120 atoms): 295 s on 32 vCPUs (AMD EPYC 9755)."]}